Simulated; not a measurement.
{"reaction": "Cu(acac)2 + SiH2Cl2 → Cu(acac)Cl + SiH2ClOC(CH3)(CHC(CH3)(O))", "what": "Exchange of ligands in the gas: acac on Cu changes places with Cl on the Si of SiH2Cl2.", "abbreviations": {"acac": "acetylacetonate, C5H7O2"}, "about": "One reaction of two uncharged molecules in the gas. The first is a precursor for atomic layer or chemical vapour deposition, a fragment of one or the product of its earlier exchanges, and the other a co-reactant, etchant, by-product or radical that it may meet. Such reactions run where doses overlap, and are only analogues of those on a surface. The reaction was listed by rule, so the same pair may react faster in another way, and its molecules may never have been made. Each is taken as a monomer, though some, such as BH3 and many of Al's, dimerise. Formulas show which atoms are joined, and no multiple bonds.", "method": {"program": "PySCF 2.15.1, in Gaussian basis sets with density fitting. Elements beyond Kr have scalar-relativistic core potentials, and lighter ones no relativity.", "search": "The learned potential OrbMol-v2 searched each molecule's shapes, conformers and spins. It sought the path from random guesses with the bonds half made, and by drawing the free molecules together, and followed each saddle down on both sides. Isomers of one complex are taken to interconvert freely.", "structures": "The lowest few forms of each molecule and the lowest path's saddles were relaxed in ωB97X-D3(BJ), in def2-TZVP with def2-SVP on C and H. So were that path's intermediates, and the reactants' complex and the deepest one where the potential binds them by over 34 kJ/mol, in one whole spin. That functional also gave the harmonic vibrations (by finite differences), the dipoles, the Mayer bond orders and the Hirshfeld charges, whose free atoms are spherical, spin-restricted Hartree–Fock ones.", "energies": "Single points on those structures in def2-TZVPD, with no counterpoise correction. ωB97M-V is the main method, and each molecule has the spin that is lowest in it. Open shells are unrestricted, and so is a singlet saddle, pair's complex or molecule with a partly filled d shell, where ωB97X-D3(BJ) finds that lower. Those states were tested for stability only in that functional, from which the others start. The d⁰ molecules of Cr, Ru and Os were tested too, unless a doubt says otherwise, but are taken as open shells only where all four functionals prefer that by 8 kJ/mol or more, since exact exchange favours it. Other singlet molecules are restricted and untested. r²SCAN has no exact exchange, and usually puts barriers too low. Spin–orbit coupling is left out, but for the levels of free O, OH and halogen atoms, which are from separate first-order PBE0 runs in our DFT code.", "thermal_terms": "Ideal gases at 1 bar, of rigid rotors with unscaled harmonic vibrations, each in one conformer. The entropy of modes under about 100 cm⁻¹ is damped by Grimme's formula. All the methods share these terms.", "rates": "Transition-state theory from the free reactants over each saddle, with Eckart's tunnelling. That is in series with their meeting, as hard spheres 5 Å across, and with the products' parting, by detailed balance with such a meeting (or for a single product, with its falling apart at kT/h). They're forward rates, in the limit of high pressure, with any complex in a steady state. An error of 10 kJ/mol changes one eightfold at 300 °C. The shared entropies' error can be tenfold too, and isn't in the spread."}, "known_errors": ["Against measurements on small molecules, ωB97M-V missed three of our five marks. Its reaction enthalpies are off by 7 kJ/mol on average (8%) in 27 cases with no transition metal, which passed, and by 20 (24%) in 14 with one, which missed. Its 16 rates of abstraction are off threefold on average, which passed. Its 12 other rates are off twentyfold, and their changes between like cases by 106%, which missed. The worst are its only two of transition metals: Ti(NMe2)4 with NH3 is ten million times too slow, for no known reason, and Fe(CO)4 with H2, which changes spin, 20,000 times too fast. Its 20 activation energies are off by 7 kJ/mol (42%), which missed. In that order CCSD(T), which lacks that Ti case, is off by 6%, 16%, elevenfold, eightfold and 21%. Four more cases have no calculated rate. Nearly all the rates are of silanes and germanes, and none is of Mo, W, Ru, Rh or Ir, nor of an exchange between centres, a silylation, an addition to an oxo or a transfer of O.", "In 47 random cases with a rate, most of them small, a separate search from other random starts gave one over ten times higher in 1 (2%), by 300,000 times, and over ten times lower in 2.", "DFT refines only the potential's lowest saddle for a stage, unless that fails. "], "molecules": {"Cu(acac)2": {"spin": "doublet", "reacting_bonds": ["Cu–O 1.92 Å, order 0.58; summed over that group's 2 donor atoms, 1.16"], "charges_e": ["Cu +0.65"], "dipole_D": 0.0, "symmetry_number": 4}, "SiH2Cl2": {"spin": "singlet", "reacting_bonds": ["Si–Cl 2.04 Å, order 1.18"], "charges_e": ["Si +0.35"], "dipole_D": 1.23, "symmetry_number": 2}, "Cu(acac)Cl": {"spin": "doublet", "reacting_bonds": ["Cu–Cl 2.11 Å, order 1.03"], "charges_e": ["Cu +0.61"], "dipole_D": 6.9, "symmetry_number": 2}, "SiH2ClOC(CH3)(CHC(CH3)(O))": {"spin": "singlet", "reacting_bonds": ["Si–O 1.72 Å, order 0.87; summed over that group's 2 donor atoms, 1.38"], "charges_e": ["Si +0.35"], "dipole_D": 7.0, "symmetry_number": 1}}, "reaction_enthalpy_at_298_K_kJ_mol": {"ωB97M-V": 31.3, "PW6B95-D3(BJ)": 28.0, "PBE0-D3(BJ)": 30.9, "r²SCAN-D4": 33.5, "range": "5.5 kJ/mol, 18% of their mean size", "signs": "agree"}, "of_which_zero_point_kJ_mol": 2.0, "reaction_entropy_at_298_K_J_mol_K": 27.7, "ωB97M-V_reaction_free_energy_at_1_bar_kJ_mol": {"100 °C": 21.1, "200 °C": 18.4, "300 °C": 15.7, "400 °C": 13.1}, "paths": [{"whole_spin": "doublet", "tries": 200, "path": "The lowest found. A lower one may exist.", "stages": [{"saddle_between": "the reactants' complex and the products' complex, by descents in DFT", "imaginary_mode_cm-1": "53i", "enthalpy_over_the_free_reactants_at_298_K_kJ_mol": {"ωB97M-V": 46.1, "PW6B95-D3(BJ)": 39.6, "PBE0-D3(BJ)": 49.6, "r²SCAN-D4": 55.1, "range": "15.5 kJ/mol, 33% of their mean size", "signs": "agree"}, "of_which_zero_point_kJ_mol": 7.4, "entropy_at_298_K_J_mol_K": -195.5, "parting": ["Cu–O 1.91 Å, order 0.60; summed over that group's 2 donor atoms, 0.81", "Si–Cl 2.42 Å, order 0.62"], "forming": ["Cu–Cl 2.33 Å, order 0.58", "Si–O 1.95 Å, order 0.50"], "other_bonds_between_the_two": ["O–Si 1.99 Å, order 0.46"], "charge_on_the_first_reactants_atoms_e": 0.43, "spin_on_them": 0.95, "structure_Å": "Cu 0.00 0.00 0.00; C 2.91 -1.58 2.94; H 3.84 -1.33 2.40; H 2.79 -0.83 3.73; H 2.99 -2.58 3.39; C 1.74 -1.48 2.00; O 1.72 -0.46 1.20; C 0.77 -2.47 1.99; H 0.93 -3.31 2.66; C -0.44 -2.51 1.24; C -1.37 -3.68 1.46; H -0.89 -4.52 1.97; H -1.79 -4.00 0.50; H -2.21 -3.32 2.08; O -0.85 -1.66 0.40; C -0.14 0.22 -4.21; H -1.20 0.49 -4.33; H -0.05 -0.86 -4.39; H 0.46 0.77 -4.95; C 0.28 0.52 -2.79; O -0.30 -0.17 -1.91; C 1.27 1.52 -2.57; H 1.70 2.00 -3.44; C 1.74 1.94 -1.33; C 2.80 2.99 -1.25; H 2.40 3.88 -0.74; H 3.17 3.26 -2.25; H 3.63 2.63 -0.63; O 1.26 1.48 -0.21; Cl 1.77 3.53 1.86; Si 1.96 1.42 1.65; H 2.10 1.10 3.09; H 3.34 1.38 1.12; Cl -0.43 1.17 1.97"}], "lowest_complexes_found": [{"what": "the products' complex", "enthalpy_over_the_free_reactants_at_298_K_kJ_mol": {"ωB97M-V": -32.0, "PW6B95-D3(BJ)": -32.6, "PBE0-D3(BJ)": -28.3, "r²SCAN-D4": -24.3, "range": "8.3 kJ/mol, 28% of their mean size", "signs": "agree"}, "entropy_at_298_K_J_mol_K": -167.8, "parting": ["Cu–O 3.21 Å, order 0.00", "Si–Cl 3.44 Å, order 0.06"], "forming": ["Cu–Cl 2.20 Å, order 0.81", "Si–O 1.72 Å, order 0.88; summed over that group's 2 donor atoms, 1.55"], "other_bonds_between_the_two": ["Cu–Cl 2.38 Å, order 0.48"], "charge_on_the_first_reactants_atoms_e": 0.39, "spin_on_them": 0.87}, {"what": "the reactants' complex", "enthalpy_over_the_free_reactants_at_298_K_kJ_mol": {"ωB97M-V": -26.8, "PW6B95-D3(BJ)": -25.4, "PBE0-D3(BJ)": -24.3, "r²SCAN-D4": -23.7, "range": "3.1 kJ/mol, 12% of their mean size", "signs": "agree"}, "entropy_at_298_K_J_mol_K": -149.6, "parting": ["Cu–O 1.93 Å, order 0.58; summed over that group's 2 donor atoms, 1.10", "Si–Cl 2.05 Å, order 1.11"], "forming": ["Cu–Cl 2.90 Å, order 0.08", "Si–O 2.99 Å, order 0.04"], "charge_on_the_first_reactants_atoms_e": 0.02, "spin_on_them": 1.0}]}], "rates": {"°C": [100, 200, 300, 400], "log10_rate_constant_cm3_per_molecule_and_s": {"ωB97M-V": [-23.1, -21.6, -20.6, -19.9], "PW6B95-D3(BJ)": [-22.2, -20.9, -20.0, -19.4], "PBE0-D3(BJ)": [-23.6, -22.0, -20.9, -20.2], "r²SCAN-D4": [-24.4, -22.6, -21.4, -20.6], "range": [2.2, 1.7, 1.4, 1.2]}, "ωB97M-V_log10_chance_per_collision": [-13.5, -12.1, -11.1, -10.4], "ωB97M-V_limited_at_300_°C_by": "a saddle", "ωB97M-V_tunnelling_factor_at_the_highest_saddle": [1.0, 1.0, 1.0, 1.0]}, "run_times": ["search over shapes, conformers and spins, with the learned potential OrbMol-v2 (29 atoms): 70 s on 16 vCPUs (Intel Xeon).", "ωB97X-D3(BJ) relaxations and vibrations, and single points in four functionals, in PySCF (29 atoms): 5,651 s on 16 vCPUs (AMD EPYC).", "search over shapes, conformers and spins, with the learned potential OrbMol-v2, 3 runs (5 to 18 atoms): 13 to 80 s each on 4 vCPUs (AMD EPYC, Intel Xeon).", "ωB97X-D3(BJ) relaxations and vibrations, and single points in four functionals, in PySCF (5 atoms): 66 s on 4 vCPUs (AMD EPYC).", "ωB97X-D3(BJ) relaxations and vibrations, and single points in four functionals, in PySCF, 2 runs (16 to 18 atoms): 779 to 1,655 s each on 8 vCPUs (AMD EPYC, Intel Xeon).", "search for a reaction's path, with the learned potential OrbMol-v2, 2 runs (34 atoms): 1,794 to 1,876 s each on 16 vCPUs (AMD EPYC, Intel Xeon).", "ωB97X-D3(BJ) saddle search and vibrations, and single points in four functionals, in PySCF (34 atoms): 27,732 s on 32 vCPUs (AMD EPYC).", "ωB97X-D3(BJ) relaxation of a complex, its vibrations, and single points in four functionals, in PySCF, 2 runs (34 atoms): 13,437 to 23,734 s each on 32 vCPUs (AMD EPYC, Intel Xeon)."]}